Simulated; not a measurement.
{"series": "Reactions of Ru(acac)3 in the gas: abstraction at C–H", "what_changes": "the other molecule", "about": "These values are gathered from the members' own records, and the series may have further members that aren't given here. A pair of members is compared in the methods that have both. The methods disagree on it if two put it in opposite orders, each by more than any stated margin, and it's otherwise too close to tell if one is within that margin. Signs are counted likewise. A percentage is null where the mean size is within the margin. Agreement between methods doesn't show that they're right.", "quantities": [{"quantity": "the reaction's enthalpy at 298 K, in kJ/mol", "methods_and_checks": ["Single points in def2-TZVPD in PySCF, on ωB97X-D3(BJ) structures (or in a few cases ωB97X-V's) that the learned potential OrbMol-v2 proposed, with harmonic thermal terms. Each is one reaction of free molecules in the gas, which was listed by rule, and the pair may react faster in another way. Against measurements on small molecules, ωB97M-V missed three of our five marks. Its reaction enthalpies are off by 7 kJ/mol on average (8%) in 27 cases with no transition metal, which passed, and by 20 (24%) in 14 with one, which missed. Its 16 rates of abstraction are off threefold on average, which passed. Its 12 other rates are off twentyfold, and their changes between like cases by 106%, which missed. The worst are its only two of transition metals: Ti(NMe2)4 with NH3 is ten million times too slow, for no known reason, and Fe(CO)4 with H2, which changes spin, 20,000 times too fast. Its 20 activation energies are off by 7 kJ/mol (42%), which missed. In that order CCSD(T), which lacks that Ti case, is off by 6%, 16%, elevenfold, eightfold and 21%. Four more cases have no calculated rate. Nearly all the rates are of silanes and germanes, and none is of Mo, W, Ru, Rh or Ir, nor of an exchange between centres, a silylation, an addition to an oxo or a transfer of O."], "members": [{"member": "Ru(acac)3 + CH3 → Ru(CH3C(O)CHC(CH2)O)(acac)2 + CH4 (acac is acetylacetonate, C5H7O2) (Ru(CH3C(O)CHC(CH2)O)(acac)2 as a triplet)", "ωB97M-V": -48.1, "PW6B95-D3(BJ)": -60.1, "PBE0-D3(BJ)": -54.6, "r²SCAN-D4": -62.8}, {"member": "Ru(acac)3 + H → Ru(CH3C(O)CHC(CH2)O)(acac)2 + H2 (acac is acetylacetonate, C5H7O2) (Ru(CH3C(O)CHC(CH2)O)(acac)2 as a triplet)", "ωB97M-V": -40.5, "PW6B95-D3(BJ)": -51.9, "PBE0-D3(BJ)": -43.5, "r²SCAN-D4": -71.7}, {"member": "Ru(acac)3 + OH → Ru(CH3C(O)CHC(CH2)O)(acac)2 + H2O (acac is acetylacetonate, C5H7O2) (Ru(CH3C(O)CHC(CH2)O)(acac)2 as a triplet)", "note": "Its own record has doubts.", "ωB97M-V": -99.0, "PW6B95-D3(BJ)": -107.3, "PBE0-D3(BJ)": -106.4, "r²SCAN-D4": -121.3}], "agreement": {"margin": 4.0, "all methods": {"on_each_member's_sign": {"agree": 3, "disagree": 0}, "on_each_pair's_order": {"agree": 2, "disagree": 1}}, "PW6B95-D3(BJ) against ωB97M-V": {"on_each_member's_sign": {"agree": 3, "disagree": 0}, "on_each_pair's_order": {"agree": 3, "disagree": 0}, "mean_difference": -10.6, "mean_absolute_difference_as_percent_of_the_mean_size": 16.9, "mean_absolute_difference_in_changes_between_members_as_percent_of_their_mean_size": 6.3}, "PBE0-D3(BJ) against ωB97M-V": {"on_each_member's_sign": {"agree": 3, "disagree": 0}, "on_each_pair's_order": {"agree": 3, "disagree": 0}, "mean_difference": -5.63, "mean_absolute_difference_as_percent_of_the_mean_size": 9.0, "mean_absolute_difference_in_changes_between_members_as_percent_of_their_mean_size": 7.5}, "r²SCAN-D4 against ωB97M-V": {"on_each_member's_sign": {"agree": 3, "disagree": 0}, "on_each_pair's_order": {"agree": 2, "disagree": 1}, "mean_difference": -22.7, "mean_absolute_difference_as_percent_of_the_mean_size": 36.4, "mean_absolute_difference_in_changes_between_members_as_percent_of_their_mean_size": 28.2}}}, {"quantity": "the enthalpy of the fastest path's highest saddle over the free reactants at 298 K, in kJ/mol", "methods_and_checks": ["Single points in def2-TZVPD in PySCF, on ωB97X-D3(BJ) structures (or in a few cases ωB97X-V's) that the learned potential OrbMol-v2 proposed, with harmonic thermal terms. Each is one reaction of free molecules in the gas, which was listed by rule, and the pair may react faster in another way. Against measurements on small molecules, ωB97M-V missed three of our five marks. Its reaction enthalpies are off by 7 kJ/mol on average (8%) in 27 cases with no transition metal, which passed, and by 20 (24%) in 14 with one, which missed. Its 16 rates of abstraction are off threefold on average, which passed. Its 12 other rates are off twentyfold, and their changes between like cases by 106%, which missed. The worst are its only two of transition metals: Ti(NMe2)4 with NH3 is ten million times too slow, for no known reason, and Fe(CO)4 with H2, which changes spin, 20,000 times too fast. Its 20 activation energies are off by 7 kJ/mol (42%), which missed. In that order CCSD(T), which lacks that Ti case, is off by 6%, 16%, elevenfold, eightfold and 21%. Four more cases have no calculated rate. Nearly all the rates are of silanes and germanes, and none is of Mo, W, Ru, Rh or Ir, nor of an exchange between centres, a silylation, an addition to an oxo or a transfer of O."], "members": [{"member": "Ru(acac)3 + CH3 → Ru(CH3C(O)CHC(CH2)O)(acac)2 + CH4 (acac is acetylacetonate, C5H7O2) (Ru(CH3C(O)CHC(CH2)O)(acac)2 as a triplet)", "ωB97M-V": 35.7, "PW6B95-D3(BJ)": 24.1, "PBE0-D3(BJ)": 18.5, "r²SCAN-D4": 15.6}, {"member": "Ru(acac)3 + H → Ru(CH3C(O)CHC(CH2)O)(acac)2 + H2 (acac is acetylacetonate, C5H7O2) (Ru(CH3C(O)CHC(CH2)O)(acac)2 as a triplet)", "ωB97M-V": 28.9, "PW6B95-D3(BJ)": 17.1, "PBE0-D3(BJ)": 12.3, "r²SCAN-D4": -8.7}, {"member": "Ru(acac)3 + OH → Ru(CH3C(O)CHC(CH2)O)(acac)2 + H2O (acac is acetylacetonate, C5H7O2) (Ru(CH3C(O)CHC(CH2)O)(acac)2 as a triplet)", "note": "Its own record has doubts.", "ωB97M-V": -12.2, "PW6B95-D3(BJ)": -21.3, "PBE0-D3(BJ)": -27.7, "r²SCAN-D4": -49.4}], "agreement": {"margin": 4.0, "all methods": {"on_each_member's_sign": {"agree": 2, "disagree": 1}, "on_each_pair's_order": {"agree": 3, "disagree": 0}}, "PW6B95-D3(BJ) against ωB97M-V": {"on_each_member's_sign": {"agree": 3, "disagree": 0}, "on_each_pair's_order": {"agree": 3, "disagree": 0}, "mean_difference": -10.8, "mean_absolute_difference_as_percent_of_the_mean_size": 42.3, "mean_absolute_difference_in_changes_between_members_as_percent_of_their_mean_size": 5.6}, "PBE0-D3(BJ) against ωB97M-V": {"on_each_member's_sign": {"agree": 3, "disagree": 0}, "on_each_pair's_order": {"agree": 3, "disagree": 0}, "mean_difference": -16.4, "mean_absolute_difference_as_percent_of_the_mean_size": 64.2, "mean_absolute_difference_in_changes_between_members_as_percent_of_their_mean_size": 3.5}, "r²SCAN-D4 against ωB97M-V": {"on_each_member's_sign": {"agree": 2, "disagree": 1}, "on_each_pair's_order": {"agree": 3, "disagree": 0}, "mean_difference": -31.6, "mean_absolute_difference_as_percent_of_the_mean_size": 123.6, "mean_absolute_difference_in_changes_between_members_as_percent_of_their_mean_size": 36.5}}}]}